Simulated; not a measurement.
{"formula": "PbVF7", "space_group": "P-1", "property": "effective masses", "method": {"name": "r²SCAN+rVV10 without spin–orbit coupling or phonons, as the bare bands' conductivity masses, averaged over each edge's carriers at 300 K", "program": "The DFT code and BoltzTraP2 26.3.1"}, "notes": ["A carrier's mass is the harmonic mean over directions.", "The distance to the next band is the least at one k-point, among the states within 0.1 eV of the edge.", "Spin–orbit coupling on its heavy atoms can change the masses markedly.", "Values are capped at 50 mₑ. A heavier mass is only rough, and the interpolation's noise can make it far too light.", "Coordinates of k are in the reciprocal axes of the conventional cell.", "The remaining notes are on the crystal's structure and ground state.", "The gap of a halide in r²SCAN+rVV10 is typically 25 to 35% too narrow, by our tests."], "caution": "Some of these results are doubtful; see the notes after them.", "values": {"electron_mass_mₑ": 23, "electron_masses_by_direction_mₑ": {"at 14° from the normal to the bc plane": 16, "at 15° from c": 20, "at 6° from the normal to the ac plane": "over 50"}, "electron_density_of_states_mass_mₑ": 22, "effective_density_of_conduction_states_at_300_K_per_cm3": 2.6e+21, "conduction_bottom_at": "zone-boundary point k = (0.5, 0, −0.5)", "distance_to_the_next_conduction_band_eV": 0.0, "hole_mass_mₑ": 5.2, "hole_masses_by_direction_mₑ": {"at 6° from a": 3.0, "at 4° from the normal to the ac plane": 5.5, "at 14° from the normal to the ab plane": 15}, "hole_density_of_states_mass_mₑ": 5.1, "effective_density_of_valence_states_at_300_K_per_cm3": 2.9e+20, "valence_top_at": "zone-boundary point k = (0, 0.5, −0.5)", "distance_to_the_next_valence_band_eV": 0.53}, "structure": {"cell": {"a": 4.618, "b": 7.221, "c": 7.334, "alpha": 105.88, "beta": 102.43, "gamma": 90.64}, "sites": [["Pb", "2i", 0.1633, 0.3564, 0.2866], ["V", "2i", 0.3518, 0.1822, 0.7831], ["F", "2i", 0.0661, 0.0576, 0.8388], ["F", "2i", 0.1235, 0.1858, 0.554], ["F", "2i", 0.2078, 0.4066, 0.8938], ["F", "2i", 0.2816, 0.571, 0.5909], ["F", "2i", 0.3606, 0.6864, 0.2689], ["F", "2i", 0.418, 0.7992, 0.9836], ["F", "2i", 0.5135, 0.039, 0.3216]], "relaxed_in": "r²SCAN+rVV10", "starting_structure": "a guess, made by putting other elements into another crystal's structure, and relaxing or resizing it with learned potentials"}, "ground_state": {"method": "r²SCAN+rVV10", "program": "dft", "energy_above_hull_meV_per_atom": 0, "magnetic_order": "none"}, "notes_on_the_results": {"notes": ["Electrons, whose edge lies at the zone-boundary point k = (0.5, 0, −0.5): 15.7 mₑ at 14° from the normal to the bc plane, 19.6 at 15° from c and 58 at 6° from the normal to the ac plane, with a harmonic mean of 22.7. Their density-of-states mass, with all bands and valleys, is 21.9 mₑ. At the edge's own wavevector, the next band lies 0.03 eV higher. Among the states within 0.1 eV of the edge, that vertical distance falls to zero.", "A check of the slopes at some points suggests that the interpolation makes the electrons about 11% too heavy.", "The remaining notes are on the crystal's structure and ground state.", "Learned potentials relaxed some other structures of this formula and put them higher, and DFT didn't calculate them, so one may still be lower."], "on_the_method": {"known_error": "We have no test on bands as narrow as its electrons' and holes', whose masses depend strongly on the functional, and whose real carriers often hop as small polarons."}}, "run_times": {"this_property": ["r²SCAN+rVV10 single point with band energies, 5 runs (18 atoms, 45 k-points): from 10 s (bands at 28 k-points) to 28 s (bands at 320 k-points) on 16 vCPUs (Intel Xeon), summing to 99 s.", "BoltzTraP2, band interpolation and Boltzmann transport (18 atoms, 8 bands, 414 irreducible k-points): 10 s on 4 vCPUs (Intel Xeon).", "Together these used 27 vCPU-minutes."]}}